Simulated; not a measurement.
{"title": "Electromigration barriers: the Ni vacancy in Ni3Si", "crystal": {"formula": "Ni3Si", "structure": "L12", "space group": "Pm-3m (221)", "r²SCAN conventional cell's edges in Å, and its angles": [3.464, 3.464, 3.464, 90.0, 90.0, 90.0]}, "method": "Plane-wave PAW DFT in our DFT code, in a periodic cell of 128 sites, at the perfect crystal's lattice at 0 K, with no spin–orbit coupling or zero-point energy. The learned potential PET-MAD proposed the starting structures, and gives none of the values. Structures and vibrations are r²SCAN's, without spin, with 0.25 eV of Gaussian smearing and k-points about 0.26 Å⁻¹ apart. Energies are single points on an interpolated mesh that is three times as fine, extrapolated from 0.15 eV of smearing to none, each with a search for lower electronic and magnetic states at 0.32 Å⁻¹. PBEsol and RPBE take those structures, scaled to their own volumes of the crystal. The smooth cutoff's middle is 480 eV in r²SCAN and 360 eV in the others. Each energy is corrected to zero pressure, by r²SCAN's stress and bulk modulus.", "lab_check": "This method missed its lab check. The main method differed from the measured values of 12 energies of vacancies' formation and migration by 12% on average; 5 elements' activation energies of self-diffusion by 3% on average; 5 elements' diffusion coefficients at high temperatures by a factor of 6.9 on average (all too low); 7 tracers' activation energies in compounds by 27% on average (5 too high); and 4 tracers' diffusion coefficients in compounds by a factor of 110 on average (all too low). Those are in Al, Co, Cu, Mo, MoSi2, Ni2Si, Ni3Al, NiAl, TiAl and W, and we found no firm value for Ru, Rh or Ir. Only the compounds' tracers were outside our limits. Compounds were taken as exactly stoichiometric, though a slight excess of one element can move their energies by more than these misses.", "our_tests": "In r²SCAN, in five or six crystals of high symmetry, cells of over twice the size moved 24 single defects' formation energies by 2% on average (0.13 eV at most), and 10 vacancies' barriers by 2% (0.08 eV). One of those cells' 9 searches for an interstitial missed its lowest form, by 0.2 eV. Denser k-points moved such energies by under 1% on average, and prefactors by up to threefold. A second search, on another potential, repeated 20 of 20 defects' barriers, and VASP's single points differed on 13 by under 1% on average (0.04 eV at most). A search can still miss a lower form or route. ", "about": "As this defect travels it carries 1 Ni atom the other way. A migration barrier is the highest saddle of the lowest route found on which the defect advances without end, over the lowest form that has the same atoms, which needn't lie on that route. How much it carries depends on its number too, so the activation energy adds its formation energy, with atoms taken from or given to the bulk. That is an effective energy at 300 °C, with the chemical potentials that the bulk's single defects set at the exact composition. Rates are from classical harmonic transition-state theory, with the forms in equilibrium with each other, and are poor for barriers under about 0.15 eV. All methods use r²SCAN's vibrations of all the free atoms, in which any mode under 1.0 THz counts as that, but for a saddle's unstable one. Diffusion is that of a walk on the listed hops. A hop with no prefactor of its own takes that of r²SCAN's limiting one, and a form with no vibrations of its own takes the entropy of r²SCAN's lowest. The walk's count of parallel paths can be threefold off. The temperatures stand for a working chip, an accelerated test and the hottest step in making its wiring, at zero pressure. The current's force isn't calculated here. Lengths are in Å, volumes in Å³, charges in e and moments in μB. Bader charges are rough, and are left out where the program found their basins unstable.", "search": {"about": "The potential tried hops of near atoms of either element into an empty site, and of two in a chain where one alone fell back. The defect had to stay within about 5 Å across, with at most three further misplaced atoms or empty sites. It sought no saddle over 7 eV. r²SCAN screened the likely hops by single points, and refined the lowest routes by climbing-image elastic bands.", "on the potential": {"forms": 10, "elastic bands": 12}, "in r²SCAN": {"single points": 3, "relaxations": 1, "elastic bands": 1}}, "effective formation energy of its lowest form, eV": {"r²SCAN": 1.47, "PBEsol": 1.58, "RPBE": 1.33, "spread": "0.25 eV, or 17% of their mean size"}, "supercell": [[6.9283, 6.9283, 6.9283], [6.9283, -6.9283, -6.9283], [-6.9283, 6.9283, -6.9283]], "perfect crystal, in r²SCAN": {"Si": {"mean Bader charge": 0.48, "mean Bader volume": 10.6}, "Ni": {"mean Bader charge": -0.16, "mean Bader volume": 10.3}}, "forms, with energies over each method's lowest": [{"form": 1, "energy, eV": {"r²SCAN": 0.0, "PBEsol": 0.0, "RPBE": 0.0}, "in r²SCAN": {"parts": [{"part": "Ni vacancy", "neighbours": {"Ni": "8 at 2.40", "Si": "4 at 2.44"}, "neighbours in the perfect cell": {"Ni": "8 at 2.45", "Si": "4 at 2.45"}, "neighbours' mean Bader charges": {"Ni": -0.16, "Si": 0.48}}], "structure": {"elements, in order": "Si32Ni95", "positions": [[-3.4641, 3.4688, -6.9237], [-3.4641, 3.4689, -3.4688], [-3.4641, 6.9234, -3.469], [0.0126, -0.0066, -10.3991], [0.0, 0.0003, -6.9286], [0.0, 0.0003, -3.4638], [0.0128, -0.0067, 0.0067], [-0.0127, 3.4708, -6.9216], [-0.0127, 3.4709, -3.4709], [0.0, 3.4638, -0.0003], [-0.0127, 6.9216, -3.4709], [0.0, 6.9286, -0.0003], [0.0127, 10.3991, 0.0067], [3.4641, -3.4652, -6.9288], [3.4641, -3.4652, -3.4636], [3.4641, 0.0012, -6.9288], [3.4641, 0.0012, -3.4636], [3.4642, -0.0047, 0.0049], [3.4641, 3.466, -6.9265], [3.4641, 3.466, -3.466], [3.4641, 3.4636, -0.0011], [3.4641, 3.4636, 3.4652], [3.4641, 6.9265, -3.466], [3.4641, 6.9288, -0.0012], [3.4642, 6.9289, 3.4652], [6.9283, -3.4644, -3.4639], [6.9283, 0.0004, -3.4638], [6.9156, -0.0066, 0.0066], [6.941, 3.4708, -3.4709], [6.9283, 3.4639, -0.0003], [6.9283, 3.4638, 3.4644], [10.3924, -0.0018, 0.0018], [-1.7867, 5.1963, -6.9095], [-1.787, 3.4832, -5.1962], [3.4641, -1.732, -8.6586], [-1.7866, 5.1963, -3.4831], [-1.732, 3.4656, -1.7359], [3.4641, 1.7316, -8.6608], [-1.7321, 8.6566, -3.4655], [-1.732, 6.9269, -1.7358], [0.0, 1.7321, -8.6604], [1.7321, 1.7282, -10.3938], [1.7321, -0.0014, -8.6641], [-0.005, 1.734, -5.1962], [1.7294, 1.7333, -6.9273], [1.7348, 0.0012, -5.1963], [0.0, 1.7321, -1.732], [1.7295, 1.7332, -3.4651], [1.7322, -0.0014, -1.7282], [6.9331, -5.1979, -5.1962], [1.7321, 1.7284, 0.0014], [-5.1415, 6.9093, -5.1962], [-0.0355, 5.1962, -5.1963], [1.7226, 5.1962, -6.9244], [1.7227, 3.468, -5.1962], [-0.0049, 5.1962, -1.7337], [1.7225, 5.1963, -3.468], [1.7295, 3.4651, -1.7333], [6.9283, -1.7321, -5.1963], [1.7349, 5.1962, -0.0012], [1.7311, 3.4648, 1.7321], [0.0, 8.6604, -1.7321], [1.7295, 8.6592, -3.4651], [1.7295, 6.9273, -1.7332], [6.9331, 1.7339, -5.1962], [1.7321, 8.6642, 0.0014], [1.7309, 6.9276, 1.7321], [6.9637, 5.1962, -5.1962], [-5.1413, 5.1962, -6.9093], [1.787, 10.4114, 1.7321], [3.4641, -1.732, -5.1962], [5.1972, -1.732, -6.9277], [5.1934, -3.4653, -5.1962], [3.4641, -1.732, -1.7339], [5.1973, -1.732, -3.4648], [-1.7321, 3.4656, -8.6566], [3.4641, 1.7388, -5.1962], [5.1988, 1.7332, -6.9273], [5.1934, 0.0012, -5.1962], [3.4641, 1.7317, -1.7316], [5.1988, 1.7333, -3.4651], [5.1961, -0.0013, -1.7284], [3.4641, 1.7338, 1.7321], [5.1962, 1.7283, 0.0014], [-1.7866, 6.9094, -5.1962], [3.4641, 5.1963, -5.1962], [5.2057, 5.1962, -6.9244], [5.2055, 3.4681, -5.1962], [3.4641, 5.1962, -1.7389], [5.2057, 5.1962, -3.468], [5.1988, 3.4651, -1.7333], [3.4641, 5.1963, 1.7321], [5.1934, 5.1962, -0.0012], [5.1972, 3.4648, 1.732], [10.3924, -1.732, -1.7253], [5.1934, 5.1962, 3.4653], [-1.7295, 10.3934, -1.7309], [3.4641, 8.6608, -1.7317], [-1.7295, 1.7309, -10.3934], [5.1987, 6.9273, -1.7332], [3.4641, 8.6584, 1.7321], [-1.7321, 1.7359, -6.9269], [5.1973, 6.9276, 1.7321], [10.3924, 1.7325, -1.7325], [-1.732, 1.7359, -3.4655], [5.1988, 6.9273, 5.1973], [6.9234, -1.732, -1.7304], [8.6631, -1.732, -3.463], [1.7295, 3.4651, -8.6593], [6.9283, 1.7321, -1.7321], [8.6604, 1.7359, -3.4655], [8.6577, -0.0009, -1.7309], [6.9234, 1.7304, 1.732], [8.6577, 1.731, 0.0009], [1.7226, 6.9244, -5.1963], [6.9331, 5.1962, -1.7337], [1.7867, -1.732, -10.4113], [8.6604, 3.4656, -1.7359], [6.9282, 5.1962, 1.7321], [1.731, -1.7321, -6.9276], [8.6631, 3.463, 1.7321], [6.9332, 5.1962, 5.1979], [1.731, -1.732, -3.4648], [1.7321, 10.3939, -1.7283], [10.3924, 1.7254, 1.732], [5.1988, -5.1973, -6.9273], [5.2056, 6.9244, -5.1962]]}}}], "hops, with energies likewise": [{"hop": 1, "from form": 1, "to form": 1, "moves": ["Ni goes 2.35 Å along about ⟨10-1⟩, from Ni's site to Ni's site"], "saddle, eV": {"r²SCAN": 1.11, "PBEsol": 1.16, "RPBE": 0.97}, "r²SCAN Vineyard prefactor from form 1, THz": 19.0}], "directions": {"in any direction": {"the hops in one period of r²SCAN's route, each in some orientation and sense": [1, 1], "limiting hop": {"r²SCAN": 1, "PBEsol": 1, "RPBE": 1}, "migration barrier, eV": {"r²SCAN": 1.11, "PBEsol": 1.16, "RPBE": 0.97, "spread": "0.19 eV, or 18% of their mean size"}, "activation energy, with its formation, eV": {"r²SCAN": 2.58, "PBEsol": 2.74, "RPBE": 2.3, "spread": "0.44 eV, or 17% of their mean size"}, "r²SCAN migration volume": 2.2, "rates": {"r²SCAN unstable mode, i THz": 4.0, "r²SCAN Vineyard prefactor from form 1, in the fixed cell, THz": 19.0, "prefactor with thermal expansion, as used, THz": 78.0, "log10 of the passages over one such saddle each way, per second, over the number of defects in the lowest form": {"100 °C": {"r²SCAN": -1.1, "PBEsol": -1.8, "RPBE": 0.8, "spread": 2.6}, "300 °C": {"r²SCAN": 4.1, "PBEsol": 3.7, "RPBE": 5.4, "spread": 1.7}, "400 °C": {"r²SCAN": 5.6, "PBEsol": 5.2, "RPBE": 6.6, "spread": 1.4}}}, "log10 of the defect's own diffusion coefficient at 300 °C, in cm²/s": {"r²SCAN": -11.0, "PBEsol": -11.4, "RPBE": -9.7}, "limiting saddle, in r²SCAN": {"moving atoms": [{"element": "Ni", "off the straight line": 0.13, "neighbours": {"Si": "2 at 2.21", "Ni": "2 at 2.33, 2 at 2.55, 2 at 2.74"}, "Bader charge": -0.16, "Bader volume": 12.3, "moment": 0.52}], "structure": {"elements, in order": "Si32Ni95", "positions": [[-3.5148, 3.2989, -6.979], [-3.4528, 3.4378, -3.4722], [-3.4529, 6.9545, -3.4723], [0.0204, -0.0065, -10.4019], [0.0143, -0.0189, -6.9343], [0.0069, -0.0137, -3.4573], [0.0195, -0.0105, 0.0127], [-0.0081, 3.4377, -6.917], [-0.0202, 3.4605, -3.4844], [-0.0165, 3.4789, -0.0056], [-0.0203, 6.9319, -3.4843], [-0.0164, 6.9135, -0.0056], [0.0196, 10.4029, 0.0126], [3.4745, -3.4634, -6.9309], [3.4768, -3.4536, -3.4445], [3.4745, -0.0007, -6.9309], [3.4768, -0.0105, -3.4446], [3.4133, 0.1653, -0.0507], [3.4615, 3.4648, -6.9179], [3.4585, 3.4789, -3.4806], [3.4574, 3.4847, -0.0067], [3.458, 3.4829, 3.4784], [3.4585, 6.9135, -3.4806], [3.4574, 6.9076, -0.0067], [3.458, 6.9094, 3.4784], [6.9188, -3.4576, -3.4437], [6.9188, -0.0066, -3.4437], [6.9202, 0.0264, 0.0113], [6.9487, 3.4707, -3.4736], [6.9425, 3.483, -0.0061], [6.9351, 3.4779, 3.471], [10.3897, -0.0007, 0.0104], [-2.7107, 5.1963, -6.1748], [-1.7012, 3.3582, -5.1648], [3.4714, -1.732, -8.6652], [-1.8389, 5.1964, -3.5731], [-1.739, 3.4651, -1.7707], [3.4661, 1.7416, -8.6553], [-1.7297, 8.7262, -3.447], [-1.7389, 6.9273, -1.7705], [0.0011, 1.7315, -8.6582], [1.7341, 1.7326, -10.3913], [1.7401, -0.002, -8.6699], [0.0171, 1.6663, -5.1938], [1.7371, 1.7226, -6.9262], [1.7651, -0.0137, -5.1895], [-0.0037, 1.7374, -1.7322], [1.7319, 1.7372, -3.4678], [1.7281, 0.0092, -1.7358], [6.9383, -5.2059, -5.1901], [1.7126, 1.7619, -0.0011], [-5.1143, 6.9082, -5.1994], [-0.109, 5.1959, -5.3033], [1.7274, 5.1961, -6.9209], [1.6938, 3.4651, -5.203], [-0.0314, 5.1961, -1.7738], [1.6901, 5.1963, -3.4955], [1.7156, 3.48, -1.7488], [6.9167, -1.7323, -5.1873], [1.7148, 5.196, -0.0091], [1.7142, 3.4772, 1.7408], [-0.0037, 8.6552, -1.7322], [1.7319, 8.6549, -3.4678], [1.7154, 6.9123, -1.7485], [6.9384, 1.7422, -5.19], [1.7125, 8.6307, -0.0011], [1.7138, 6.9152, 1.7405], [6.969, 5.196, -5.1838], [-5.151, 5.1961, -6.9179], [1.8145, 10.4124, 1.7291], [3.488, -1.7318, -5.1873], [5.2007, -1.7321, -6.9366], [5.1979, -3.4662, -5.1846], [3.4745, -1.7319, -1.6868], [5.2087, -1.7321, -3.4233], [-1.7352, 3.4841, -8.5782], [3.4664, 1.7437, -5.1896], [5.2027, 1.7202, -6.926], [5.1983, 0.0021, -5.1847], [3.463, 1.7617, -1.7516], [5.2024, 1.7222, -3.454], [5.1932, -0.02, -1.6499], [3.464, 1.7723, 1.7392], [5.2033, 1.7726, -0.0002], [-1.7005, 7.0342, -5.1651], [3.4557, 5.1964, -5.1916], [5.205, 5.1961, -6.9044], [5.2075, 3.462, -5.1942], [3.455, 5.1963, -1.7495], [5.2053, 5.1962, -3.4756], [5.2046, 3.4772, -1.7501], [3.4537, 5.1964, 1.7329], [5.1968, 5.1961, -0.0104], [5.1933, 3.492, 1.7295], [10.3913, -1.732, -1.7175], [5.2004, 5.1963, 3.4783], [-1.7254, 10.4061, -1.6989], [3.463, 8.6305, -1.7516], [-1.7259, 1.7419, -10.3823], [5.2048, 6.9152, -1.75], [3.4639, 8.6195, 1.7392], [-1.7249, 1.6916, -6.9284], [5.1938, 6.9003, 1.7294], [10.3944, 1.7224, -1.727], [-1.7297, 1.6659, -3.4469], [5.2031, 6.9146, 5.2295], [6.903, -1.7322, -1.6557], [8.6488, -1.732, -3.448], [1.7225, 3.4661, -8.6523], [6.9293, 1.7328, -1.7299], [8.6624, 1.7313, -3.4631], [8.6506, -0.002, -1.7238], [6.9454, 1.7983, 1.7344], [8.6654, 1.7418, 0.002], [1.6934, 6.9273, -5.2032], [6.9443, 5.1961, -1.7434], [1.8083, -1.7319, -10.4176], [8.6685, 3.4662, -1.7419], [6.9424, 5.196, 1.7362], [1.7468, -1.7322, -6.9293], [8.6938, 3.4778, 1.739], [6.9409, 5.1961, 5.2132], [1.7491, -1.7319, -3.4514], [1.7284, 10.3832, -1.736], [10.3947, 1.72, 1.7386], [5.2027, -5.1842, -6.926], [5.2079, 6.9304, -5.1943]]}}}}, "for reference, copper's vacancy, calculated alike": {"migration barrier, eV": {"r²SCAN": 0.81, "PBEsol": 0.82, "RPBE": 0.69}, "activation energy, with its formation, eV": {"r²SCAN": 1.96, "PBEsol": 2.07, "RPBE": 1.68}}, "doubts": ["Some of these results are doubtful; see the notes after them."], "notes_on_the_results": {"doubts": ["The search found other magnetic states, lower by up to 0.08 eV in r²SCAN. Their energies are used, but their structures weren't relaxed again. r²SCAN tends to overstate metals' magnetism.", "Among the single defects, which set the chemical potentials: The search found other magnetic states, lower by up to 0.41 eV in r²SCAN and 0.11 eV in RPBE. Their energies are used, but their structures weren't relaxed again. r²SCAN tends to overstate metals' magnetism."]}, "run_times": ["r²SCAN relaxation of the crystal, and its stresses in each functional, in our DFT code (4 atoms): 40 s on 16 vCPUs (AMD EPYC).", "r²SCAN relaxation in our DFT code (128 atoms): 12 s on 16 vCPUs (AMD EPYC).", "r²SCAN single point, with a search for lower electronic states, in our DFT code (128 atoms): 2,692 s on 16 vCPUs (AMD EPYC).", "PBEsol single point, with a search for lower electronic states, in our DFT code, 2 runs (127 to 128 atoms): 18 s each on one H200.", "RPBE single point, with a search for lower electronic states, in our DFT code, 3 runs (127 to 128 atoms): 16 to 21 s each on one H200.", "r²SCAN vibrations in our DFT code, 4 runs (127 to 128 atoms): 13 to 321 s each on one H200.", "search for forms and paths on a learned potential (127 atoms): 220 s on 16 vCPUs (Intel Xeon).", "r²SCAN single points on proposed structures in our DFT code (127 atoms): 17 s on one H200.", "r²SCAN relaxation in our DFT code (127 atoms): 9 s on one H200.", "r²SCAN climbing-image elastic band in our DFT code (127 atoms): 32 s on one H200.", "r²SCAN single point, with a search for lower electronic states, in our DFT code, 2 runs (127 atoms): 47 to 72 s each on one H200.", "PBEsol single point, with a search for lower electronic states, in our DFT code (127 atoms): 16 s on one H100."]}